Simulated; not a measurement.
{"material": "amorphous Si₂₀Ge₁₄Sb₁₀S₄₅.₉Se₁₀.₁", "family": "chalcogenide glasses", "design": {"Ge": 14, "As": 0, "Sb": 10, "Si": 20, "Ga": 0, "chalcogens": {"S": 82, "Se": 18}}, "nominal_atomic_percent": {"Si": 20, "Ge": 14, "Sb": 10, "S": 45.92, "Se": 10.08}, "method": "One small cell of this glass, which a learned potential quenched from the melt. r²SCAN-D3 in the DFT code relaxed the atoms without spin, in a cell whose volume the potential had set, and HSE06 was run on the result. A gap lies between a cell's highest filled and lowest empty levels at Γ. The gap without tail states leaves about four orbitals per hundred atoms out of each band. The formation energy is from the elements' crystals, with no correction. The quench is many orders of magnitude faster than any real melt's, and the glass has no hydrogen or pores, so a deposited film may be denser or lighter. This composition may crystallise or unmix when it is really melted. In tests r²SCAN-D3 lowered the potential's resting cells by 20 to 75 meV/atom, so the potential's structures are approximate.", "check_against_measurements": "None of these values has been checked against measurements.", "atoms_in_the_cell": {"Ge": 11, "S": 37, "Sb": 8, "Se": 8, "Si": 16}, "shows_crystalline_order": false, "formation_energy_ev_per_atom": -0.395, "r2scan_gap_ev": 1.274, "r2scan_gap_without_tail_states_ev": 2.224, "hse06_gap_ev": 1.646, "hse06_gap_without_tail_states_ev": 2.736, "relaxation": {"converged": true, "steps": 9, "energy_change_ev": -1.374, "largest_force_left_ev_per_angstrom": 0.057}, "structure_from_the_learned_potential": {"cubic_cell_side_angstrom": 13.433, "positions_angstrom": {"Ge": [[8.507, 11.669, 8.803], [8.519, 10.788, 4.505], [8.045, 12.172, 12.996], [7.262, 9.782, 9.893], [6.667, 13.318, 8.783], [9.561, 8.36, 8.11], [8.207, 0.703, 5.546], [3.655, 3.337, 4.573], [12.155, 5.201, 9.692], [3.158, 3.489, 12.125], [8.64, 11.131, 1.909]], "S": [[3.754, 11.901, 3.466], [3.94, 2.704, 10.2], [0.558, 7.7, 11.816], [9.412, 2.657, 5.427], [4.748, 4.955, 12.601], [10.926, 11.527, 1.81], [5.206, 9.047, 2.657], [7.794, 1.846, 8.895], [2.135, 7.766, 1.411], [5.434, 9.344, 8.683], [0.266, 10.473, 10.16], [11.635, 1.106, 3.163], [5.922, 3.682, 4.95], [12.295, 8.235, 1.787], [11.224, 3.734, 8.068], [4.698, 5.713, 2.45], [8.155, 5.804, 3.479], [13.416, 3.929, 1.982], [8.922, 8.959, 1.159], [11.185, 9.731, 12.242], [2.226, 7.998, 8.619], [0.652, 7.231, 5.418], [9.491, 8.743, 4.82], [5.101, 5.929, 8.962], [6.386, 10.813, 5.501], [6.091, 7.225, 5.452], [2.217, 12.107, 6.679], [8.555, 7.994, 10.18], [1.133, 4.447, 12.059], [0.017, 1.143, 7.658], [9.855, 3.446, 1.867], [0.16, 3.778, 5.35], [3.314, 5.568, 5.982], [3.541, 9.2, 5.917], [12.352, 1.844, 13.188], [8.12, 0.634, 3.227], [1.147, 0.554, 4.302]], "Sb": [[5.656, 13.404, 6.308], [9.856, 12.221, 6.419], [6.848, 1.117, 12.744], [6.072, 10.588, 12.17], [5.891, 4.234, 10.524], [4.178, 7.83, 10.184], [9.087, 1.651, 10.955], [5.114, 13.061, 10.994]], "Se": [[9.08, 6.169, 7.072], [0.519, 10.243, 4.03], [2.622, 1.904, 0.342], [1.068, 4.69, 8.53], [9.607, 12.475, 10.911], [0.928, 10.923, 0.285], [3.41, 2.135, 6.818], [12.163, 7.483, 8.566]], "Si": [[6.122, 5.574, 4.075], [0.508, 8.376, 9.776], [1.2, 5.374, 6.286], [13.128, 3.227, 7.37], [8.21, 7.085, 5.204], [9.732, 2.004, 3.443], [4.654, 10.172, 4.358], [3.683, 7.562, 2.863], [0.716, 9.338, 1.908], [10.912, 9.609, 0.925], [13.306, 9.707, 12.102], [0.648, 3.046, 0.16], [1.916, 12.012, 4.55], [1.692, 0.709, 6.369], [11.794, 2.593, 1.67], [2.748, 7.448, 5.014]]}}, "structure_relaxed_by_dft": {"cubic_cell_side_angstrom": 13.433, "positions_angstrom": {"Ge": [[8.237, 11.659, 8.589], [8.523, 10.8, 4.391], [8.355, 12.202, 12.819], [7.343, 9.703, 9.849], [6.29, 13.169, 8.664], [9.71, 8.335, 8.007], [8.066, 0.66, 5.601], [3.532, 3.502, 4.469], [12.381, 5.322, 9.823], [3.2, 3.471, 12.305], [8.539, 11.134, 1.778]], "S": [[3.808, 11.844, 3.31], [3.948, 2.652, 10.395], [0.512, 7.814, 11.751], [9.093, 2.687, 5.505], [4.593, 5.158, 12.622], [10.839, 11.493, 2.141], [5.407, 8.946, 2.827], [7.283, 1.783, 8.693], [2.261, 7.855, 1.402], [5.476, 9.336, 8.598], [0.208, 10.569, 10.028], [11.645, 1.184, 3.731], [5.825, 3.497, 4.695], [12.452, 8.309, 1.673], [11.335, 3.616, 8.518], [4.616, 5.677, 2.534], [8.155, 5.798, 3.385], [13.428, 3.885, 2.132], [9.005, 8.902, 1.146], [11.222, 10.067, 12.337], [2.247, 7.977, 8.636], [0.647, 7.4, 5.43], [9.366, 8.754, 4.953], [5.16, 5.895, 8.975], [6.363, 10.943, 5.556], [6.154, 6.923, 5.637], [2.12, 12.185, 6.538], [8.643, 7.939, 10.066], [1.049, 4.085, 12.185], [0.012, 1.145, 7.483], [9.93, 3.177, 1.859], [13.348, 4.037, 5.531], [3.26, 5.669, 6.002], [3.506, 9.35, 5.906], [12.643, 1.364, 0.262], [8.121, 0.498, 3.279], [1.425, 0.713, 4.071]], "Sb": [[5.461, 13.423, 6.104], [9.733, 12.163, 6.436], [6.579, 0.899, 12.587], [6.343, 10.545, 12.103], [5.821, 4.272, 10.656], [4.27, 7.864, 10.127], [8.618, 1.632, 10.718], [4.877, 12.749, 10.907]], "Se": [[9.39, 6.065, 6.928], [0.498, 10.463, 3.849], [2.889, 1.995, 0.701], [1.21, 4.687, 8.556], [9.635, 12.653, 10.307], [1.112, 10.992, 0.137], [3.41, 2.231, 6.745], [12.276, 7.473, 8.435]], "Si": [[6.177, 5.481, 4.059], [0.499, 8.475, 9.722], [1.136, 5.55, 6.369], [13.106, 3.244, 7.515], [8.27, 6.963, 5.201], [9.643, 1.937, 3.586], [4.73, 10.218, 4.372], [3.743, 7.586, 2.899], [0.813, 9.453, 1.794], [10.929, 9.711, 1.021], [13.287, 9.853, 12.019], [0.762, 2.825, 0.452], [1.998, 12.106, 4.394], [1.708, 0.831, 6.21], [11.907, 2.382, 2.002], [2.751, 7.573, 5.021]]}}, "run_times": ["a learned potential's quench at 0.5 K/ps in LAMMPS, 4 melts to a run, 4 runs (399 to 401 atoms): 5,370 to 5,612 s each on 4 vCPUs (AMD EPYC).", "a learned potential's quench of 6 small cells in LAMMPS (80 atoms): 194 s on 4 vCPUs (AMD EPYC).", "r²SCAN-D3 relaxation, 6 runs (79 to 81 atoms): 52 to 640 s each on 16 vCPUs (Intel Xeon).", "r²SCAN-D3 single point, 6 runs (79 to 81 atoms): 8 to 12 s each on 16 vCPUs (AMD EPYC, Intel Xeon).", "HSE06 single point, 6 runs (79 to 81 atoms): 20 to 44 s each on 16 vCPUs (AMD EPYC, Intel Xeon)."]}